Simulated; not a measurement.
{"property": "nucleation of a metal on a surface: a small cluster, flat against heaped", "metal": "Ta", "atoms": 2, "substrate": "bare TaC(100)", "series": ["Ta clusters on bare TaC(100), by the number of atoms", "Clusters of 2 atoms on bare TaC(100), by the metal", "Clusters of 2 Ta atoms, by the substrate"], "slab": "The slab was cut from the bulk crystal, with 4 atomic layers. The lowest 2 are held at the bulk's places. Its cell has 104 atoms. ", "method": "Plane-wave PAW DFT, with a dipole correction, a 3×3 k-mesh and 0.15 eV of Gaussian smearing, from which the energies are extrapolated to none. r²SCAN+rVV10 (cutoff 450 eV) chose the structures. RPBE (420 eV) and PBEsol (420 eV) relaxed those again wherever they give a value, with no wider search. All are on r²SCAN+rVV10's lattice. In the DFT code each final energy had a search for lower electronic states with collinear spins, which doesn't try every magnetic order. There is no spin–orbit, zero-point or thermal term, and no vibrations were calculated. The free atom is in each method's lowest state, which needn't be the real atom's.", "search": "The learned potentials PET-MAD-S v1.6.0 and PET-OMat-S v1.0.0 (with D3) and a third one relaxed 350 random, grown and altered starts, and any that split or came within 4.3 Å of its periodic image was dropped. r²SCAN+rVV10 at 450 eV on a 2×2 k-mesh shifted off Γ began to relax 5 of their low structures, and went on with 1, of which 1 had the full settings. A potential also chose some of the relaxations' steps, but every structure here ends on DFT's own forces (at most 0.06 eV/Å, or 0.08 in the other relaxed methods).", "definitions": "A cluster is heaped if an atom sits on top of others, or stands over 1.2 Å above one and clearly further from the slab, so an upright one counts. Any other is called flat, and can be tilted, puckered or even three-dimensional. Either may be a saddle. One under which a bond of the slab has parted counts apart, as reacted. Reactions, alloying and defects weren't searched for. But for their difference, the energies are of the lower of flat and heaped, and a positive binding is a gain.", "known_errors": "This method missed our own marks against measurements. In r²SCAN+rVV10, dimers' binding on metals had a median error of 47% (0.09 eV; always guessing the measured median gives 34%), too strong in 6 of 14, with the right sign in 10 of 11 changes over 0.1 eV. Lone atoms' binding, nearly all on metals, had a median error of 26% (0.53 eV; always guessing the measured median gives 15%), too strong in 21 of 26, with the right sign in 48 of 62 changes over 0.1 eV. Whether the flat cluster of six is the lower gave the observed wetting in 50 of 59 pairs, and wrongly said 'wets' in 9 and 'does not wet' in 0, while guessing that metals alone are wetted gets 50. No nitride, silica or passivated face was among these. A search of twice the effort from another seed, on 25 random pairs of this sort, ended over 0.1 eV lower for 8 of 129 structures and as much higher for 1 (by at most 1.2 eV, or 11% of that one's binding against free atoms). It found 6 forms that the first hadn't, and missed 3. With a denser mesh (and a metal one layer thicker) or a wider sheet, the binding per atom of 12 clusters of four against free atoms moved by at most 0.09 eV (2%). Heaped less flat moved by at most 0.11 eV (10% of its mean size), but for one case whose new search missed the lowest heap, by 2.0 eV.", "doubts": ["Some of these results are doubtful; see the notes after them."], "energies_eV": {"binding per atom, against lone adatoms": {"r²SCAN+rVV10": 0.93, "RPBE": 0.97, "PBEsol": 1.09}, "binding of the last atom, against a lone adatom": {"r²SCAN+rVV10": 1.87, "RPBE": 1.94, "PBEsol": 2.18}, "energy per atom over the bulk metal": {"r²SCAN+rVV10": 2.14, "RPBE": 2.02, "PBEsol": 2.06}, "binding per atom, against free atoms": {"r²SCAN+rVV10": 6.16, "RPBE": 5.46, "PBEsol": 6.87}}, "agreement_on_the_sign": {"binding per atom, against lone adatoms": "all 3 methods agree"}, "forms_not_found": {"heaped": "The potentials' search gave no heaped structure, so DFT tried none."}, "structures_in_r²SCAN+rVV10": {"surface_cell_ang": [[11.35, 0.0], [0.0, 11.35]], "flat": {"shape": "a line", "raised_atoms": 0, "distances_between_neighbours_ang": [2.47], "each_atom's_nearest_in_the_slab_ang": ["C 2.01", "C 2.01"], "heights_over_the_clean_slab's_highest_atom_but_H_ang": [1.93, 1.93], "largest_move_of_a_slab_atom_but_H_ang": 0.16, "bader_charge_e": 0.65, "atoms'_Hirshfeld_moments_muB": [0.3, 0.3], "moment_of_the_cell_muB": 0.6, "work_function_eV": 3.5, "binding_within_the_cluster_lifted_off_and_frozen_eV": 3.53, "binding_of_that_frozen_cluster_to_the_slab_eV": 8.8, "distance_to_its_periodic_image_ang": 9.6, "atoms_from_its_middle_ang": ["Ta 0.78 0.96 0.00", "Ta -0.78 -0.96 0.00"], "nearest_slab_atoms_ang": ["C -0.87 -1.30 -1.98", "C 0.87 1.30 -1.98", "Ta -1.41 0.95 -2.01", "Ta 1.41 -0.95 -2.01", "Ta 3.11 1.77 -2.05", "Ta -3.11 -1.77 -2.05", "Ta 0.43 3.56 -2.06", "Ta -0.43 -3.56 -2.06"]}}, "lone_adatom": {"binding_against_the_free_atom_eV": {"r²SCAN+rVV10": 5.23, "RPBE": 4.49, "PBEsol": 5.78}, "in_r²SCAN+rVV10": {"each_atom's_nearest_in_the_slab_ang": ["C 1.92"], "heights_over_the_clean_slab's_highest_atom_but_H_ang": [1.8], "largest_move_of_a_slab_atom_but_H_ang": 0.13, "bader_charge_e": 0.35, "atoms'_Hirshfeld_moments_muB": [0.0], "moment_of_the_cell_muB": 0.0, "work_function_eV": 3.26}}, "free_atom's_unpaired_electrons": {"r²SCAN+rVV10": 3.0, "RPBE": 3.0, "PBEsol": 3.0}, "bulk_metal_cohesive_energy_eV": {"r²SCAN+rVV10": 8.31, "RPBE": 7.48, "PBEsol": 8.93}, "clean_slab_in_r²SCAN+rVV10": {"work_function_eV": 3.57}, "notes_on_the_results": {"doubts": ["The lone adatom is only metastable. A separate search, in another cell, found one that stretches or opens a bond of the surface, and is more strongly bound by 0.16 eV in RPBE (4% of its binding)."]}, "run_times": ["relaxations with a learned potential, and not DFT, 5 runs (105 to 106 atoms): 1 to 10 s each on one shared H100.", "search for a cluster's structures on the learned potential PET-MAD-S v1.6.0, 2 runs (105 to 106 atoms): 123 to 293 s each on 8 vCPUs (Intel Xeon).", "search for a cluster's structures on the learned potential PET-OMat-S v1.0.0, 2 runs (105 to 106 atoms): 176 to 323 s each on 8 vCPUs (AMD EPYC).", "r²SCAN+rVV10 points of a first look at a cluster, in the DFT code, 4 runs (105 to 106 atoms): 194 to 322 s each on 8 vCPUs (AMD EPYC, AMD EPYC 9755, Intel Xeon).", "r²SCAN+rVV10 points of a first look at a cluster (first steps chosen on PET-MAD-S v1.6.0, corrected to them), in the DFT code, 3 runs (105 to 106 atoms): 270 to 314 s each on 8 vCPUs (AMD EPYC 9755, Intel Xeon).", "r²SCAN+rVV10 points of a first look at a cluster (first steps chosen on PET-OMat-S v1.0.0, corrected to them), in the DFT code, 4 runs (105 to 106 atoms): 204 to 308 s each on 8 vCPUs (AMD EPYC, AMD EPYC 9755, Intel Xeon).", "r²SCAN+rVV10 points that relax a cluster (first steps chosen on PET-MAD-S v1.6.0, corrected to them), in the DFT code (106 atoms): 235 s on 8 vCPUs (AMD EPYC 9755).", "r²SCAN+rVV10 points that relax a cluster, with the search for lower states (first steps chosen on PET-MAD-S v1.6.0, corrected to them), in the DFT code, 3 runs (105 to 106 atoms): 679 to 2,387 s each on 32 vCPUs (AMD EPYC, Intel Xeon).", "RPBE points that relax a cluster, with the search for lower states (first steps chosen on PET-MAD-S v1.6.0, corrected to them), in the DFT code, 2 runs (105 to 106 atoms): 545 to 1,129 s each on 32 vCPUs (AMD EPYC, Intel Xeon).", "PBEsol points that relax a cluster, with the search for lower states (first steps chosen on PET-MAD-S v1.6.0, corrected to them), in the DFT code, 2 runs (105 to 106 atoms): 696 to 860 s each on 32 vCPUs (AMD EPYC 9755, Intel Xeon).", "r²SCAN+rVV10 single points of a cluster lifted off its slab, with the search for lower states, in the DFT code (2 atoms): 60 s on 8 vCPUs (AMD EPYC 9755).", "r²SCAN+rVV10 relaxation of a clean slab (104 atoms): 1,177 s on 16 vCPUs (AMD EPYC).", "test of whether clusters break a slab's bonds, on the learned potential PET-MAD-S v1.6.0 (108 atoms): 111 s on 4 vCPUs (Intel Xeon).", "test of whether clusters break a slab's bonds, on the learned potential PET-OMat-S v1.0.0 (108 atoms): 81 s on 4 vCPUs (Intel Xeon).", "drawing of a cluster's random starts, 14 runs (105 to 110 atoms): 2 to 5 s each on 4 vCPUs (AMD EPYC).", "RPBE relaxation of a clean slab, 2 runs (104 atoms): 43 to 928 s each on 16 vCPUs (AMD EPYC, Intel Xeon).", "PBEsol relaxation of a clean slab, 2 runs (104 atoms): 40 to 689 s each on 16 vCPUs (AMD EPYC, Intel Xeon).", "r²SCAN+rVV10 single point of a clean slab, with the search for lower states, in the DFT code (104 atoms): 771 s on 16 vCPUs (AMD EPYC).", "r²SCAN+rVV10 states of a free atom in the DFT code (1 atoms): 49 s on 8 vCPUs (AMD EPYC).", "r²SCAN+rVV10 relaxation of a bulk metal in the DFT code (1 atoms): 12 s on 8 vCPUs (AMD EPYC).", "RPBE single point of a clean slab, with the search for lower states, in the DFT code (104 atoms): 477 s on 16 vCPUs (AMD EPYC).", "RPBE states of a free atom in the DFT code (1 atoms): 17 s on 8 vCPUs (AMD EPYC).", "RPBE relaxation of a bulk metal in the DFT code (1 atoms): 9 s on 8 vCPUs (AMD EPYC).", "PBEsol single point of a clean slab, with the search for lower states, in the DFT code (104 atoms): 476 s on 16 vCPUs (AMD EPYC).", "PBEsol states of a free atom in the DFT code (1 atoms): 16 s on 8 vCPUs (AMD EPYC).", "PBEsol relaxation of a bulk metal in the DFT code (1 atoms): 8 s on 8 vCPUs (AMD EPYC)."]}